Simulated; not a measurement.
{"series": "Paramagnetic defects on a site of Hf in Hf₀.₅Zr₀.₅O₂ in hafnia's polar orthorhombic form, with Hf and Zr in alternate (001) planes, at the charge +1", "what_changes": "what is there (a small v is a vacancy)", "about": "These values are gathered from the members' own records, and the series may have further members that aren't given here. A pair of members is compared in the methods that have both. The methods disagree on it if two put it in opposite orders, each by more than any stated margin, and it's otherwise too close to tell if one is within that margin. Signs are counted likewise. A percentage is null where the mean size is within the margin. Agreement between methods doesn't show that they're right.", "quantities": [{"quantity": "the principal hyperfine coupling of ¹⁷⁷Hf, for the shell and along the axis where it's largest in HSE06, in MHz", "methods_and_checks": ["These are calculated by DFT in VASP, in HSE06, a dielectric-dependent PBE0, r²SCAN and PBEsol, all at HSE06's static structure, with no spin–orbit coupling. Even in the hybrids, a small isotropic part can be off by tens of per cent or more for that reason, as each record's tests on radicals show. Each cell has one k-point. For the same spin density a coupling goes as 1/S. Against measured couplings, HSE06's median error in size was 7% for nuclei other than transition-metal guests' own, which passed our check, and 39% for those, which missed it: d³ and d⁵ ions were too small, and the d⁷ and d⁸ ions of Co, Ni and Cu too large."], "members": [{"member": "Ag_Hf, S = 1", "note": "a small coupling of Zr is rough; perhaps not the lowest state", "HSE06": -7.18, "DD-PBE0": -6.86, "r²SCAN": -6.96, "PBEsol": -5.5}, {"member": "Al_Hf, S = 1", "note": "a small coupling of Zr is rough; perhaps not the lowest state", "HSE06": -13.5, "DD-PBE0": -12.8, "r²SCAN": -12.6, "PBEsol": -10.3}, {"member": "Co_Hf, S = 1", "note": "another state is close; a small coupling of Zr is rough; perhaps not the lowest state. In PBEsol its spin has another shape than in HSE06, and is probably another state's.", "HSE06": -3.51, "DD-PBE0": -3.55, "r²SCAN": -3.87, "PBEsol": -3.51}, {"member": "Cr_Hf, S = 1/2", "note": "has opposed spins; a small coupling of Zr is rough; a core term was replaced from the other methods", "HSE06": 4.52, "DD-PBE0": 4.66, "r²SCAN": 4.94, "PBEsol": 4.83}, {"member": "Cu_Hf, S = 2", "note": "another state is close; a small coupling of Zr is rough; the PAW file's error in its metal's a is large; never the lowest charge; perhaps not the lowest state", "HSE06": -5.37, "DD-PBE0": -5.09, "r²SCAN": -5.06, "PBEsol": -2.41}, {"member": "Fe_Hf, S = 5/2", "note": "a small coupling of Zr is rough; perhaps not the lowest state", "HSE06": -2.83, "DD-PBE0": -2.7, "r²SCAN": -2.77, "PBEsol": -1.91}, {"member": "Ga_Hf, S = 1", "note": "a small coupling of Zr is rough; perhaps not the lowest state", "HSE06": -13.5, "DD-PBE0": -12.8, "r²SCAN": -12.8, "PBEsol": -10.6}, {"member": "Ge_Hf, S = 1/2", "note": "a small coupling of Zr is rough", "HSE06": -8.18, "DD-PBE0": -8.37, "r²SCAN": -10.0, "PBEsol": -9.44}, {"member": "La_Hf, S = 1", "note": "a small coupling of Zr is rough; perhaps not the lowest state", "HSE06": -13.5, "DD-PBE0": -12.7, "r²SCAN": -11.6, "PBEsol": -9.3}, {"member": "Mn_Hf, S = 2", "note": "another state is close; a small coupling of Zr is rough", "HSE06": 3.19, "DD-PBE0": 3.22, "r²SCAN": 3.24, "PBEsol": 3.64}, {"member": "Pt_Hf, S = 1/2", "note": "a small coupling of Zr is rough; the PAW file's error in its metal's a is large", "HSE06": -6.02, "DD-PBE0": -5.48, "r²SCAN": -5.53, "PBEsol": -4.74}, {"member": "Rh_Hf, S = 1", "note": "a small coupling of Zr is rough", "HSE06": 4.39, "DD-PBE0": 4.49, "r²SCAN": 4.58, "PBEsol": 5.01}, {"member": "Sc_Hf, S = 1", "note": "a small coupling of Zr is rough; perhaps not the lowest state", "HSE06": -8.35, "DD-PBE0": -8.16, "r²SCAN": -8.51, "PBEsol": -7.03}, {"member": "Si_Hf, S = 1/2", "note": "a small coupling of Zr is rough", "HSE06": -27.6, "DD-PBE0": -26.5, "r²SCAN": -26.8, "PBEsol": -22.3}, {"member": "Ti_Hf, S = 1/2", "note": "a small coupling of Zr is rough; the PAW file's error in its metal's a is large; perhaps not the lowest state", "HSE06": -18.0, "DD-PBE0": -17.2, "r²SCAN": -18.0, "PBEsol": -14.4}, {"member": "W_Hf, S = 1/2", "note": "a small coupling of Zr is rough; the PAW file's error in its metal's a is large", "HSE06": 2.32, "DD-PBE0": 2.43, "r²SCAN": 2.62, "PBEsol": 2.93}, {"member": "Y_Hf, S = 1", "note": "a small coupling of Zr is rough; perhaps not the lowest state", "HSE06": -15.3, "DD-PBE0": -14.6, "r²SCAN": -14.5, "PBEsol": -11.7}], "agreement": {"margin": 1.0, "all methods": {"on_each_member's_sign": {"agree": 17, "disagree": 0}, "on_each_pair's_order": {"agree": 122, "disagree": 1, "too_close_to_tell": 13}}, "DD-PBE0 against HSE06": {"on_each_member's_sign": {"agree": 17, "disagree": 0}, "on_each_pair's_order": {"agree": 127, "disagree": 0, "too_close_to_tell": 9}, "mean_difference": 0.377, "mean_absolute_difference_as_percent_of_the_mean_size": 4.4, "mean_absolute_difference_in_changes_between_members_as_percent_of_their_mean_size": 4.2}, "r²SCAN against HSE06": {"on_each_member's_sign": {"agree": 17, "disagree": 0}, "on_each_pair's_order": {"agree": 127, "disagree": 0, "too_close_to_tell": 9}, "mean_difference": 0.282, "mean_absolute_difference_as_percent_of_the_mean_size": 6.0, "mean_absolute_difference_in_changes_between_members_as_percent_of_their_mean_size": 7.7}, "PBEsol against HSE06": {"on_each_member's_sign": {"agree": 17, "disagree": 0}, "on_each_pair's_order": {"agree": 122, "disagree": 1, "too_close_to_tell": 13}, "mean_difference": 1.86, "mean_absolute_difference_as_percent_of_the_mean_size": 21.8, "mean_absolute_difference_in_changes_between_members_as_percent_of_their_mean_size": 20.3}}}, {"quantity": "the principal hyperfine coupling of ¹⁷O, for the shell and along the axis where it's largest in HSE06, in MHz", "methods_and_checks": ["These are calculated by DFT in VASP, in HSE06, a dielectric-dependent PBE0, r²SCAN and PBEsol, all at HSE06's static structure, with no spin–orbit coupling. Even in the hybrids, a small isotropic part can be off by tens of per cent or more for that reason, as each record's tests on radicals show. Each cell has one k-point. For the same spin density a coupling goes as 1/S. Against measured couplings, HSE06's median error in size was 7% for nuclei other than transition-metal guests' own, which passed our check, and 39% for those, which missed it: d³ and d⁵ ions were too small, and the d⁷ and d⁸ ions of Co, Ni and Cu too large."], "members": [{"member": "Ag_Hf, S = 1", "note": "a small coupling of Zr is rough; perhaps not the lowest state", "HSE06": -138.0, "DD-PBE0": -132.0, "r²SCAN": -146.0, "PBEsol": -95.6}, {"member": "Al_Hf, S = 1", "note": "a small coupling of Zr is rough; perhaps not the lowest state", "HSE06": -156.0, "DD-PBE0": -152.0, "r²SCAN": -173.0, "PBEsol": -108.0}, {"member": "Co_Hf, S = 1", "note": "another state is close; a small coupling of Zr is rough; perhaps not the lowest state. In PBEsol its spin has another shape than in HSE06, and is probably another state's.", "HSE06": -158.0, "DD-PBE0": -152.0, "r²SCAN": -165.0, "PBEsol": -86.2}, {"member": "Cr_Hf, S = 1/2", "note": "has opposed spins; a small coupling of Zr is rough; a core term was replaced from the other methods", "HSE06": 37.9, "DD-PBE0": 30.5, "r²SCAN": 30.6, "PBEsol": 13.4}, {"member": "Cu_Hf, S = 2", "note": "another state is close; a small coupling of Zr is rough; the PAW file's error in its metal's a is large; never the lowest charge; perhaps not the lowest state", "HSE06": -82.9, "DD-PBE0": -80.3, "r²SCAN": -89.8, "PBEsol": -51.9}, {"member": "Fe_Hf, S = 5/2", "note": "a small coupling of Zr is rough; perhaps not the lowest state", "HSE06": -66.9, "DD-PBE0": -65.0, "r²SCAN": -73.9, "PBEsol": -49.6}, {"member": "Ga_Hf, S = 1", "note": "a small coupling of Zr is rough; perhaps not the lowest state", "HSE06": -156.0, "DD-PBE0": -152.0, "r²SCAN": -171.0, "PBEsol": -102.0}, {"member": "Ge_Hf, S = 1/2", "note": "a small coupling of Zr is rough", "HSE06": -263.0, "DD-PBE0": -250.0, "r²SCAN": -276.0, "PBEsol": -187.0}, {"member": "La_Hf, S = 1", "note": "a small coupling of Zr is rough; perhaps not the lowest state", "HSE06": -124.0, "DD-PBE0": -118.0, "r²SCAN": -128.0, "PBEsol": -88.2}, {"member": "Mn_Hf, S = 2", "note": "another state is close; a small coupling of Zr is rough", "HSE06": -73.1, "DD-PBE0": -70.1, "r²SCAN": -78.4, "PBEsol": -50.3}, {"member": "Pt_Hf, S = 1/2", "note": "a small coupling of Zr is rough; the PAW file's error in its metal's a is large", "HSE06": -237.0, "DD-PBE0": -220.0, "r²SCAN": -220.0, "PBEsol": -151.0}, {"member": "Rh_Hf, S = 1", "note": "a small coupling of Zr is rough", "HSE06": -73.2, "DD-PBE0": -66.7, "PBEsol": -46.0}, {"member": "Sc_Hf, S = 1", "note": "a small coupling of Zr is rough; perhaps not the lowest state", "HSE06": -145.0, "DD-PBE0": -139.0, "r²SCAN": -151.0, "PBEsol": -91.2}, {"member": "Si_Hf, S = 1/2", "note": "a small coupling of Zr is rough", "HSE06": -265.0, "DD-PBE0": -255.0, "r²SCAN": -289.0, "PBEsol": -198.0}, {"member": "Ti_Hf, S = 1/2", "note": "a small coupling of Zr is rough; the PAW file's error in its metal's a is large; perhaps not the lowest state", "HSE06": -248.0, "DD-PBE0": -237.0, "r²SCAN": -256.0, "PBEsol": -178.0}, {"member": "W_Hf, S = 1/2", "note": "a small coupling of Zr is rough; the PAW file's error in its metal's a is large", "HSE06": -19.1, "DD-PBE0": -18.7, "r²SCAN": -23.1, "PBEsol": -15.5}, {"member": "Y_Hf, S = 1", "note": "a small coupling of Zr is rough; perhaps not the lowest state", "HSE06": -127.0, "DD-PBE0": -120.0, "r²SCAN": -128.0, "PBEsol": -84.2}]}, {"quantity": "the principal hyperfine coupling of ⁹¹Zr, for the shell and along the axis where it's largest in HSE06, in MHz", "methods_and_checks": ["These are calculated by DFT in VASP, in HSE06, a dielectric-dependent PBE0, r²SCAN and PBEsol, all at HSE06's static structure, with no spin–orbit coupling. Even in the hybrids, a small isotropic part can be off by tens of per cent or more for that reason, as each record's tests on radicals show. Each cell has one k-point. For the same spin density a coupling goes as 1/S. Against measured couplings, HSE06's median error in size was 7% for nuclei other than transition-metal guests' own, which passed our check, and 39% for those, which missed it: d³ and d⁵ ions were too small, and the d⁷ and d⁸ ions of Co, Ni and Cu too large."], "members": [{"member": "Ag_Hf, S = 1", "note": "a small coupling of Zr is rough; perhaps not the lowest state", "HSE06": 7.25, "DD-PBE0": 6.94, "r²SCAN": 6.72, "PBEsol": 6.51}, {"member": "Al_Hf, S = 1", "note": "a small coupling of Zr is rough; perhaps not the lowest state", "HSE06": 4.67, "DD-PBE0": 3.88, "r²SCAN": 3.83, "PBEsol": 3.43}, {"member": "Co_Hf, S = 1", "note": "another state is close; a small coupling of Zr is rough; perhaps not the lowest state. In PBEsol its spin has another shape than in HSE06, and is probably another state's.", "HSE06": -3.57, "DD-PBE0": -4.01, "r²SCAN": -4.54, "PBEsol": -4.44}, {"member": "Cr_Hf, S = 1/2", "note": "has opposed spins; a small coupling of Zr is rough; a core term was replaced from the other methods", "HSE06": -15.5, "DD-PBE0": -15.9, "r²SCAN": -15.4, "PBEsol": -19.5}, {"member": "Cu_Hf, S = 2", "note": "another state is close; a small coupling of Zr is rough; the PAW file's error in its metal's a is large; never the lowest charge; perhaps not the lowest state", "HSE06": -4.56, "DD-PBE0": -4.58, "r²SCAN": -4.24, "PBEsol": -4.2}, {"member": "Fe_Hf, S = 5/2", "note": "a small coupling of Zr is rough; perhaps not the lowest state", "HSE06": -2.77, "DD-PBE0": -2.88, "r²SCAN": -2.85, "PBEsol": -3.58}, {"member": "Ga_Hf, S = 1", "note": "a small coupling of Zr is rough; perhaps not the lowest state", "HSE06": 5.11, "DD-PBE0": 4.8, "r²SCAN": 4.93, "PBEsol": 3.81}, {"member": "Ge_Hf, S = 1/2", "note": "a small coupling of Zr is rough", "HSE06": 4.48, "DD-PBE0": 3.65, "r²SCAN": 3.32, "PBEsol": 3.39}, {"member": "La_Hf, S = 1", "note": "a small coupling of Zr is rough; perhaps not the lowest state", "HSE06": -12.7, "DD-PBE0": -12.6, "r²SCAN": -11.7, "PBEsol": -9.87}, {"member": "Mn_Hf, S = 2", "note": "another state is close; a small coupling of Zr is rough", "HSE06": -4.26, "DD-PBE0": -4.36, "r²SCAN": -4.21, "PBEsol": -5.34}, {"member": "Pt_Hf, S = 1/2", "note": "a small coupling of Zr is rough; the PAW file's error in its metal's a is large", "HSE06": 6.69, "DD-PBE0": 6.07, "r²SCAN": 4.96, "PBEsol": 4.72}, {"member": "Rh_Hf, S = 1", "note": "a small coupling of Zr is rough", "HSE06": -6.87, "DD-PBE0": -7.0, "r²SCAN": -7.22, "PBEsol": -7.67}, {"member": "Sc_Hf, S = 1", "note": "a small coupling of Zr is rough; perhaps not the lowest state", "HSE06": 6.97, "DD-PBE0": 6.52, "r²SCAN": 6.24, "PBEsol": 4.92}, {"member": "Si_Hf, S = 1/2", "note": "a small coupling of Zr is rough", "HSE06": 9.9, "DD-PBE0": 8.96, "r²SCAN": 8.97, "PBEsol": 7.64}, {"member": "Ti_Hf, S = 1/2", "note": "a small coupling of Zr is rough; the PAW file's error in its metal's a is large; perhaps not the lowest state", "HSE06": 4.99, "DD-PBE0": 4.57, "r²SCAN": 5.04, "PBEsol": 4.24}, {"member": "W_Hf, S = 1/2", "note": "a small coupling of Zr is rough; the PAW file's error in its metal's a is large", "HSE06": -9.08, "DD-PBE0": -9.28, "r²SCAN": -8.67, "PBEsol": -10.3}, {"member": "Y_Hf, S = 1", "note": "a small coupling of Zr is rough; perhaps not the lowest state", "HSE06": 7.26, "DD-PBE0": 6.36, "r²SCAN": 6.23, "PBEsol": 5.24}], "agreement": {"margin": 1.0, "all methods": {"on_each_member's_sign": {"agree": 17, "disagree": 0}, "on_each_pair's_order": {"agree": 114, "disagree": 0, "too_close_to_tell": 22}}, "DD-PBE0 against HSE06": {"on_each_member's_sign": {"agree": 17, "disagree": 0}, "on_each_pair's_order": {"agree": 120, "disagree": 0, "too_close_to_tell": 16}, "mean_difference": -0.404, "mean_absolute_difference_as_percent_of_the_mean_size": 6.1, "mean_absolute_difference_in_changes_between_members_as_percent_of_their_mean_size": 4.2}, "r²SCAN against HSE06": {"on_each_member's_sign": {"agree": 17, "disagree": 0}, "on_each_pair's_order": {"agree": 118, "disagree": 0, "too_close_to_tell": 18}, "mean_difference": -0.388, "mean_absolute_difference_as_percent_of_the_mean_size": 9.0, "mean_absolute_difference_in_changes_between_members_as_percent_of_their_mean_size": 9.0}, "PBEsol against HSE06": {"on_each_member's_sign": {"agree": 17, "disagree": 0}, "on_each_pair's_order": {"agree": 114, "disagree": 0, "too_close_to_tell": 22}, "mean_difference": -1.12, "mean_absolute_difference_as_percent_of_the_mean_size": 21.8, "mean_absolute_difference_in_changes_between_members_as_percent_of_their_mean_size": 15.5}}}]}